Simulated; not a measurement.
{"series": "Reactions of RuCp2 in the gas: exchange at Ru–Cp", "what_changes": "the other molecule", "about": "These values are gathered from the members' own records, and the series may have further members that aren't given here. A pair of members is compared in the methods that have both. The methods disagree on it if two put it in opposite orders, each by more than any stated margin, and it's otherwise too close to tell if one is within that margin. Signs are counted likewise. A percentage is null where the mean size is within the margin. Agreement between methods doesn't show that they're right.", "quantities": [{"quantity": "the reaction's enthalpy at 298 K, in kJ/mol", "methods_and_checks": ["Single points in def2-TZVPD in PySCF, on ωB97X-D3(BJ) structures (or in a few cases ωB97X-V's) that the learned potential OrbMol-v2 proposed, with harmonic thermal terms. Each is one reaction of free molecules in the gas, which was listed by rule, and the pair may react faster in another way. Against measurements on small molecules, ωB97M-V missed three of our five marks. Its reaction enthalpies are off by 7 kJ/mol on average (8%) in 27 cases with no transition metal, which passed, and by 20 (24%) in 14 with one, which missed. Its 16 rates of abstraction are off threefold on average, which passed. Its 12 other rates are off twentyfold, and their changes between like cases by 106%, which missed. The worst are its only two of transition metals: Ti(NMe2)4 with NH3 is ten million times too slow, for no known reason, and Fe(CO)4 with H2, which changes spin, 20,000 times too fast. Its 20 activation energies are off by 7 kJ/mol (42%), which missed. In that order CCSD(T), which lacks that Ti case, is off by 6%, 16%, elevenfold, eightfold and 21%. Four more cases have no calculated rate. Nearly all the rates are of silanes and germanes, and none is of Mo, W, Ru, Rh or Ir, nor of an exchange between centres, a silylation, an addition to an oxo or a transfer of O."], "members": [{"member": "RuCp2 + Al(CH3)3 → Ru(CH3)Cp + Al(CH3)2Cp (Cp is cyclopentadienyl, C5H5)", "note": "Its own record has doubts.", "ωB97M-V": 299.5, "PW6B95-D3(BJ)": 293.8, "PBE0-D3(BJ)": 295.6, "r²SCAN-D4": 290.8}, {"member": "RuCp2 + AlCl3 → RuCpCl + AlCpCl2 (Cp is cyclopentadienyl, C5H5)", "ωB97M-V": 247.3, "PW6B95-D3(BJ)": 236.5, "PBE0-D3(BJ)": 239.1, "r²SCAN-D4": 237.1}, {"member": "RuCp2 + AlH3 → RuHCp + AlH2Cp (Cp is cyclopentadienyl, C5H5)", "note": "Its own record has doubts.", "ωB97M-V": 276.6, "PW6B95-D3(BJ)": 272.8, "PBE0-D3(BJ)": 274.3, "r²SCAN-D4": 271.7}, {"member": "RuCp2 + CH3C(O)OH → Ru(CH3C(O)O)Cp + CpH (Cp is cyclopentadienyl, C5H5)", "ωB97M-V": 190.9, "PW6B95-D3(BJ)": 196.5, "PBE0-D3(BJ)": 199.3, "r²SCAN-D4": 184.3}, {"member": "RuCp2 + CH3CH2OH → Ru(CH3CH2O)Cp + CpH (Cp is cyclopentadienyl, C5H5)", "ωB97M-V": 252.8, "PW6B95-D3(BJ)": 253.9, "PBE0-D3(BJ)": 252.5, "r²SCAN-D4": 233.0}, {"member": "RuCp2 + CH3OH → Ru(CH3O)Cp + CpH (Cp is cyclopentadienyl, C5H5)", "ωB97M-V": 257.6, "PW6B95-D3(BJ)": 258.2, "PBE0-D3(BJ)": 256.8, "r²SCAN-D4": 237.6}, {"member": "RuCp2 + CH3SH → Ru(CH3S)Cp + CpH (Cp is cyclopentadienyl, C5H5)", "note": "Its own record has doubts.", "ωB97M-V": 214.7, "PW6B95-D3(BJ)": 210.7, "PBE0-D3(BJ)": 206.5, "r²SCAN-D4": 196.4}, {"member": "RuCp2 + HBr → RuCpBr + CpH (Cp is cyclopentadienyl, C5H5)", "ωB97M-V": 181.5, "PW6B95-D3(BJ)": 180.1, "PBE0-D3(BJ)": 178.1, "r²SCAN-D4": 172.9}, {"member": "RuCp2 + HCOOH → Ru(HCOO)Cp + CpH (Cp is cyclopentadienyl, C5H5)", "ωB97M-V": 195.1, "PW6B95-D3(BJ)": 200.9, "PBE0-D3(BJ)": 204.1, "r²SCAN-D4": 189.7}, {"member": "RuCp2 + HCl → RuCpCl + CpH (Cp is cyclopentadienyl, C5H5)", "ωB97M-V": 196.3, "PW6B95-D3(BJ)": 195.8, "PBE0-D3(BJ)": 194.3, "r²SCAN-D4": 186.0}, {"member": "RuCp2 + HI → RuCpI + CpH (Cp is cyclopentadienyl, C5H5)", "ωB97M-V": 176.7, "PW6B95-D3(BJ)": 173.1, "PBE0-D3(BJ)": 170.2, "r²SCAN-D4": 167.0}, {"member": "RuCp2 + N2H4 → Ru(NH2NH)Cp + CpH (Cp is cyclopentadienyl, C5H5)", "note": "Its own record has doubts.", "ωB97M-V": 233.7, "PW6B95-D3(BJ)": 235.0, "PBE0-D3(BJ)": 232.1, "r²SCAN-D4": 217.1}, {"member": "RuCp2 + PH3 → Ru(PH2)Cp + CpH (Cp is cyclopentadienyl, C5H5)", "note": "Its own record has doubts.", "ωB97M-V": 254.1, "PW6B95-D3(BJ)": 252.1, "PBE0-D3(BJ)": 244.2, "r²SCAN-D4": 231.6}], "agreement": {"margin": 4.0, "all methods": {"on_each_member's_sign": {"agree": 13, "disagree": 0}, "on_each_pair's_order": {"agree": 69, "disagree": 3, "too_close_to_tell": 6}}, "PW6B95-D3(BJ) against ωB97M-V": {"on_each_member's_sign": {"agree": 13, "disagree": 0}, "on_each_pair's_order": {"agree": 73, "disagree": 0, "too_close_to_tell": 5}, "mean_difference": -1.34, "mean_absolute_difference_as_percent_of_the_mean_size": 1.6, "mean_absolute_difference_in_changes_between_members_as_percent_of_their_mean_size": 11.2}, "PBE0-D3(BJ) against ωB97M-V": {"on_each_member's_sign": {"agree": 13, "disagree": 0}, "on_each_pair's_order": {"agree": 73, "disagree": 1, "too_close_to_tell": 4}, "mean_difference": -2.28, "mean_absolute_difference_as_percent_of_the_mean_size": 2.2, "mean_absolute_difference_in_changes_between_members_as_percent_of_their_mean_size": 13.9}, "r²SCAN-D4 against ωB97M-V": {"on_each_member's_sign": {"agree": 13, "disagree": 0}, "on_each_pair's_order": {"agree": 71, "disagree": 2, "too_close_to_tell": 5}, "mean_difference": -12.4, "mean_absolute_difference_as_percent_of_the_mean_size": 5.4, "mean_absolute_difference_in_changes_between_members_as_percent_of_their_mean_size": 15.4}}}, {"quantity": "the enthalpy of the fastest path's highest saddle over the free reactants at 298 K, in kJ/mol", "methods_and_checks": ["Single points in def2-TZVPD in PySCF, on ωB97X-D3(BJ) structures (or in a few cases ωB97X-V's) that the learned potential OrbMol-v2 proposed, with harmonic thermal terms. Each is one reaction of free molecules in the gas, which was listed by rule, and the pair may react faster in another way. Against measurements on small molecules, ωB97M-V missed three of our five marks. Its reaction enthalpies are off by 7 kJ/mol on average (8%) in 27 cases with no transition metal, which passed, and by 20 (24%) in 14 with one, which missed. Its 16 rates of abstraction are off threefold on average, which passed. Its 12 other rates are off twentyfold, and their changes between like cases by 106%, which missed. The worst are its only two of transition metals: Ti(NMe2)4 with NH3 is ten million times too slow, for no known reason, and Fe(CO)4 with H2, which changes spin, 20,000 times too fast. Its 20 activation energies are off by 7 kJ/mol (42%), which missed. In that order CCSD(T), which lacks that Ti case, is off by 6%, 16%, elevenfold, eightfold and 21%. Four more cases have no calculated rate. Nearly all the rates are of silanes and germanes, and none is of Mo, W, Ru, Rh or Ir, nor of an exchange between centres, a silylation, an addition to an oxo or a transfer of O."], "members": [{"member": "RuCp2 + AlCl3 → RuCpCl + AlCpCl2 (Cp is cyclopentadienyl, C5H5)", "ωB97M-V": 65.4, "PW6B95-D3(BJ)": 62.2, "PBE0-D3(BJ)": 57.3, "r²SCAN-D4": 50.6}, {"member": "RuCp2 + AlH3 → RuHCp + AlH2Cp (Cp is cyclopentadienyl, C5H5)", "note": "Its own record has doubts.", "ωB97M-V": 73.3, "PW6B95-D3(BJ)": 63.3, "PBE0-D3(BJ)": 62.5, "r²SCAN-D4": 57.0}, {"member": "RuCp2 + CH3C(O)OH → Ru(CH3C(O)O)Cp + CpH (Cp is cyclopentadienyl, C5H5)", "ωB97M-V": 201.8, "PW6B95-D3(BJ)": 194.7, "PBE0-D3(BJ)": 196.0, "r²SCAN-D4": 177.0}, {"member": "RuCp2 + CH3CH2OH → Ru(CH3CH2O)Cp + CpH (Cp is cyclopentadienyl, C5H5)", "ωB97M-V": 204.8, "PW6B95-D3(BJ)": 205.8, "PBE0-D3(BJ)": 190.5, "r²SCAN-D4": 164.2}, {"member": "RuCp2 + CH3OH → Ru(CH3O)Cp + CpH (Cp is cyclopentadienyl, C5H5)", "ωB97M-V": 204.0, "PW6B95-D3(BJ)": 203.2, "PBE0-D3(BJ)": 188.9, "r²SCAN-D4": 159.5}, {"member": "RuCp2 + CH3SH → Ru(CH3S)Cp + CpH (Cp is cyclopentadienyl, C5H5)", "note": "Its own record has doubts.", "ωB97M-V": 178.1, "PW6B95-D3(BJ)": 169.0, "PBE0-D3(BJ)": 145.8, "r²SCAN-D4": 128.8}, {"member": "RuCp2 + HBr → RuCpBr + CpH (Cp is cyclopentadienyl, C5H5)", "ωB97M-V": 135.0, "PW6B95-D3(BJ)": 125.7, "PBE0-D3(BJ)": 121.2, "r²SCAN-D4": 109.4}, {"member": "RuCp2 + HCOOH → Ru(HCOO)Cp + CpH (Cp is cyclopentadienyl, C5H5)", "ωB97M-V": 190.0, "PW6B95-D3(BJ)": 182.2, "PBE0-D3(BJ)": 183.4, "r²SCAN-D4": 164.3}, {"member": "RuCp2 + HCl → RuCpCl + CpH (Cp is cyclopentadienyl, C5H5)", "ωB97M-V": 156.3, "PW6B95-D3(BJ)": 147.2, "PBE0-D3(BJ)": 143.4, "r²SCAN-D4": 128.7}, {"member": "RuCp2 + HI → RuCpI + CpH (Cp is cyclopentadienyl, C5H5)", "ωB97M-V": 125.3, "PW6B95-D3(BJ)": 115.1, "PBE0-D3(BJ)": 108.9, "r²SCAN-D4": 99.8}, {"member": "RuCp2 + N2H4 → Ru(NH2NH)Cp + CpH (Cp is cyclopentadienyl, C5H5)", "note": "Its own record has doubts.", "ωB97M-V": 195.7, "PW6B95-D3(BJ)": 196.7, "PBE0-D3(BJ)": 175.2, "r²SCAN-D4": 154.5}, {"member": "RuCp2 + SiH4 → Ru(SiH3)Cp + CpH (Cp is cyclopentadienyl, C5H5)", "note": "Its own record has doubts.", "ωB97M-V": 157.4, "PW6B95-D3(BJ)": 161.1, "PBE0-D3(BJ)": 144.1, "r²SCAN-D4": 140.5}], "agreement": {"margin": 4.0, "all methods": {"on_each_member's_sign": {"agree": 12, "disagree": 0}, "on_each_pair's_order": {"agree": 55, "disagree": 5, "too_close_to_tell": 6}}, "PW6B95-D3(BJ) against ωB97M-V": {"on_each_member's_sign": {"agree": 12, "disagree": 0}, "on_each_pair's_order": {"agree": 60, "disagree": 0, "too_close_to_tell": 6}, "mean_difference": -5.08, "mean_absolute_difference_as_percent_of_the_mean_size": 3.8, "mean_absolute_difference_in_changes_between_members_as_percent_of_their_mean_size": 10.5}, "PBE0-D3(BJ) against ωB97M-V": {"on_each_member's_sign": {"agree": 12, "disagree": 0}, "on_each_pair's_order": {"agree": 59, "disagree": 1, "too_close_to_tell": 6}, "mean_difference": -14.2, "mean_absolute_difference_as_percent_of_the_mean_size": 9.0, "mean_absolute_difference_in_changes_between_members_as_percent_of_their_mean_size": 13.6}, "r²SCAN-D4 against ωB97M-V": {"on_each_member's_sign": {"agree": 12, "disagree": 0}, "on_each_pair's_order": {"agree": 57, "disagree": 3, "too_close_to_tell": 6}, "mean_difference": -29.4, "mean_absolute_difference_as_percent_of_the_mean_size": 18.7, "mean_absolute_difference_in_changes_between_members_as_percent_of_their_mean_size": 24.2}}}]}